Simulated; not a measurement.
{"formula": "K2SiTe3O12", "space_group": "R-3m", "property": "orbital make-up of the electronic states", "method": {"name": "r²SCAN, with Löwdin's projections of the states", "program": "our DFT code", "known_error": "In our tests on 61 crystals, our DFT code and VASP agreed within 0.05 eV on a centre and 1 point on a share nine times in ten, but another choice of orbitals often changes a share by 10 to 60% of itself, and typically moves a centre by 0.1 eV, or by 0.3 for an early metal's d and 0.7 for a metal's p."}, "notes": ["Our DFT code projects the states on free atoms' orbitals, made orthogonal by Löwdin's method, and our own script averages over energy, so counts and shares are approximate.", "A shell's centre is the mean energy of the middle 80% of its filled states, over all its element's atoms, and its marks are the means around their 10% and 90% points. Its count includes its share of the bonds, so a formally empty shell has one too.", "What a shell has below the lowest energy that is counted, as in the 2s bands of N, O and F, is left out, so its count can be short.", "Energies are from the valence-band top, and states are counted down to −12 eV, or −17 for K 3p and Te 5s. A shell may have gaps between its marks, so its centre is a mean and needn't be a level. Weight in a distant band can pull a mark far out, and the centre too.", "The shares of the highest filled and the lowest empty state are means over any states that are degenerate with them. Those within 0.3 eV can differ, since a flatter band nearby can outweigh that state.", "The rest of the states lies in shells that aren't named, such as most elements' outer s, or in no orbital, as between the atoms. Most metals' empty p shells aren't projected on, so their neighbours' counts and shares take in part of that weight.", "These states are calculated without spin–orbit coupling, which would split Te 5p.", "The remaining notes are on the crystal's structure and ground state.", "The gap in r²SCAN is typically 20 to 30% too narrow, by our tests."], "values": {"filled_shells": {"K 3p": {"electrons_per_atom": 6.0, "centre_eV": -11.51, "lower_mark_eV": -11.6, "upper_mark_eV": -11.4}, "Si 3p": {"electrons_per_atom": 0.9, "centre_eV": -5.72, "lower_mark_eV": -9.8, "upper_mark_eV": -3.1}, "Te 5s": {"electrons_per_atom": 0.7, "centre_eV": -10.35, "lower_mark_eV": -11.5, "upper_mark_eV": -6.1}, "Te 5p": {"electrons_per_atom": 1.3, "centre_eV": -6.18, "lower_mark_eV": -8.8, "upper_mark_eV": -3.4}, "O 2p": {"electrons_per_atom": 5.1, "centre_eV": -2.81, "lower_mark_eV": -7.1, "upper_mark_eV": -0.7}}, "shares_within_0.3_eV_of_the_valence_band_top_percent": {"O 2p": 97, "Te 5p": 1, "the rest": 2}, "shares_within_0.3_eV_of_the_conduction_band_bottom_percent": {"O 2p": 36, "Te 5s": 36, "the rest": 28}, "shares_of_the_highest_filled_state_percent": {"O 2p": 98, "Te 5p": 1, "the rest": 1}, "shares_of_the_lowest_empty_state_percent": {"Te 5s": 36, "O 2p": 34, "the rest": 30}}, "structure": {"cell": {"a": 7.083, "c": 16.441}, "sites": [["K", "6c", 0, 0, 0.3642], ["Si", "3a", 0, 0, 0], ["Te", "9d", 0.5, 0, 0.5], ["O", "18h", 0.1221, 0.8779, 0.9418], ["O", "18h", 0.132, 0.868, 0.1996]], "relaxed_in": "r²SCAN", "starting_structure": "a guess, made by putting other elements into another crystal's structure, and relaxing or resizing it with learned potentials"}, "ground_state": {"method": "r²SCAN", "program": "our DFT code", "energy_above_hull_meV_per_atom": 0, "magnetic_order": "none"}, "notes_on_the_results": {"notes": ["The highest energy at which K 3p holds most of the states is −11.41 eV, with no empty range between that and the next filled states."]}, "run_times": {"this_property": ["Our DFT code, r²SCAN single point with density of states (18 atoms, 5×5×5 k-mesh, 10×10×10 k-mesh for the density of states): 33 s on 16 vCPUs (Intel Xeon)."]}}